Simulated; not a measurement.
{"formula": "TlAs4F13", "space_group": "I-4", "property": "Bader charges", "method": {"name": "r²SCAN, with Bader's analysis of the density", "program": "our DFT code", "known_error": "In our tests on over 100 crystals, our DFT code's and VASP's mean charges of an element differed by 0.01 e in the median, and by about 0.3 e at most, in perchlorates, where our DFT code's match a calculation with all the electrons."}, "notes": ["Sites are numbered by element in the order of the structure's list, and are given only where an element's atoms differ by 0.05 e or more.", "A Bader charge is not an oxidation state: in a salt it's usually smaller, and in an alloy it also counts how the atoms share the space.", "Our own script averages the atoms' charges, and gives any maximum of the density on a bond between two like atoms of a non-metal or metalloid to those atoms.", "The values leave out spin–orbit coupling.", "The remaining notes are on the crystal's structure and ground state.", "Without spin–orbit coupling, the gap in r²SCAN of a halide of Tl or Pb is typically about 10% too narrow.", "With spin–orbit coupling a gap in r²SCAN is usually too narrow, so it needn't be nearer the real one than the gap without."], "values": {"mean_charges_e": {"Tl": 0.95, "As": 2.08, "F": -0.71}, "charges_of_unlike_sites_e": {"F1": -0.76, "F2": -0.72, "F3": -0.71, "F4": -0.7}, "mean_basin_volumes_Å3": {"Tl": 30.9, "As": 14.7, "F": 15.2}}, "structure": {"cell": {"a": 9.486, "c": 6.458}, "sites": [["Tl", "2a", 0, 0, 0], ["As", "8g", 0.0103, 0.3028, 0.4885], ["F", "2c", 0, 0.5, 0.25], ["F", "8g", 0.074, 0.1619, 0.6476], ["F", "8g", 0.0879, 0.6455, 0.9179], ["F", "8g", 0.1088, 0.237, 0.2816]], "relaxed_in": "r²SCAN", "starting_structure": "a guess, made by putting other elements into another crystal's structure, and relaxing or resizing it with learned potentials"}, "ground_state": {"method": "r²SCAN", "program": "our DFT code", "energy_above_hull_meV_per_atom": 0, "magnetic_order": "none"}, "run_times": {"this_property": ["Our DFT code, r²SCAN single point with Bader charges (18 atoms, 160 k-points): 41 s on 4 vCPUs (Intel Xeon)."]}}